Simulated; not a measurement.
{"series": "Ag clusters on hydroxylated α-Al₂O₃(0001), with 15.3 bridging OH per nm²", "what_changes": "the number of atoms", "about": "These values are gathered from the members' own records, and the series may have further members that aren't given here. A pair of members is compared in the methods that have both. The methods disagree on it if two put it in opposite orders, each by more than any stated margin, and it's otherwise too close to tell if one is within that margin. Signs are counted likewise. A percentage is null where the mean size is within the margin. Agreement between methods doesn't show that they're right.", "quantities": [{"quantity": "binding of the last atom, against a lone adatom, in eV", "methods_and_checks": ["Slab DFT in our DFT code, on the lowest flat and heaped clusters that a search with learned potentials and DFT found. Each semilocal method relaxed those, and any hybrid's or VASP's values are single points. A positive binding is a gain. One that breaks or much stretches a bond of the slab counts as reacted, and is used only where no other was found, or where most clusters react. A cluster is heaped if an atom sits on top of others, or stands over 1.2 Å above one and clearly further from the slab, so an upright one counts. Any other is called flat, and can be tilted, puckered or even three-dimensional. Either may be a saddle. This method missed our own marks against measurements. In r²SCAN+rVV10, dimers' binding on metals had a median error of 47% (0.09 eV; always guessing the measured median gives 34%), too strong in 6 of 14, with the right sign in 10 of 11 changes over 0.1 eV. Lone atoms' binding, nearly all on metals, had a median error of 26% (0.53 eV; always guessing the measured median gives 15%), too strong in 21 of 26, with the right sign in 48 of 62 changes over 0.1 eV. Whether the flat cluster of six is the lower gave the observed wetting in 50 of 59 pairs, and wrongly said 'wets' in 9 and 'does not wet' in 0, while guessing that metals alone are wetted gets 50. No nitride, silica or passivated face was among these. The search can miss a form's lowest cluster, and the slab, its mesh or a sheet's cell can be too small. A search of twice the effort from another seed, on 25 random pairs whose surface mostly stays intact, ended over 0.1 eV lower for 8 of 129 structures and as much higher for 1 (by at most 1.2 eV, or 11% of that one's binding against free atoms). It found 6 forms that the first hadn't, and missed 3. With a denser mesh (and a metal one layer thicker) or a wider sheet, the binding per atom of 12 clusters of four against free atoms moved by at most 0.09 eV (2%). Heaped less flat moved by at most 0.11 eV (10% of its mean size), but for one case whose new search missed the lowest heap, by 2.0 eV."], "members": [{"member": "2 atoms", "r²SCAN+rVV10": 1.59, "PBEsol": 1.92, "rev-vdW-DF2": 1.71, "HSE06+D3(BJ)": 1.56}, {"member": "3 atoms", "r²SCAN+rVV10": 0.82, "PBEsol": 0.94, "rev-vdW-DF2": 0.73}, {"member": "4 atoms", "note": "Its flat form's atoms differ in height by 0.9 Å, so that form isn't a level layer.", "r²SCAN+rVV10": 1.72, "PBEsol": 1.94, "rev-vdW-DF2": 1.73}, {"member": "5 atoms", "note": "Its flat form's atoms differ in height by 1.0 Å, so that form isn't a level layer.", "r²SCAN+rVV10": 1.38, "PBEsol": 1.37, "rev-vdW-DF2": 1.17}, {"member": "6 atoms", "note": "Its flat form's atoms differ in height by 1.2 Å, so that form isn't a level layer.", "r²SCAN+rVV10": 1.97, "PBEsol": 2.11, "rev-vdW-DF2": 1.93}], "agreement": {"margin": 0.05, "all methods": {"on_each_member's_sign": {"agree": 5, "disagree": 0}, "on_each_pair's_order": {"agree": 9, "disagree": 0, "too_close_to_tell": 1}}, "PBEsol against r²SCAN+rVV10": {"on_each_member's_sign": {"agree": 5, "disagree": 0}, "on_each_pair's_order": {"agree": 9, "disagree": 0, "too_close_to_tell": 1}, "mean_difference": 0.16, "mean_absolute_difference_as_percent_of_the_mean_size": 11.0, "mean_absolute_difference_in_changes_between_members_as_percent_of_their_mean_size": 29.5}, "rev-vdW-DF2 against r²SCAN+rVV10": {"on_each_member's_sign": {"agree": 5, "disagree": 0}, "on_each_pair's_order": {"agree": 9, "disagree": 0, "too_close_to_tell": 1}, "mean_difference": -0.042, "mean_absolute_difference_as_percent_of_the_mean_size": 6.3, "mean_absolute_difference_in_changes_between_members_as_percent_of_their_mean_size": 28.8}}}, {"quantity": "energy per atom over the bulk metal, in eV", "methods_and_checks": ["Slab DFT in our DFT code, on the lowest flat and heaped clusters that a search with learned potentials and DFT found. Each semilocal method relaxed those, and any hybrid's or VASP's values are single points. A positive binding is a gain. One that breaks or much stretches a bond of the slab counts as reacted, and is used only where no other was found, or where most clusters react. A cluster is heaped if an atom sits on top of others, or stands over 1.2 Å above one and clearly further from the slab, so an upright one counts. Any other is called flat, and can be tilted, puckered or even three-dimensional. Either may be a saddle. This method missed our own marks against measurements. In r²SCAN+rVV10, dimers' binding on metals had a median error of 47% (0.09 eV; always guessing the measured median gives 34%), too strong in 6 of 14, with the right sign in 10 of 11 changes over 0.1 eV. Lone atoms' binding, nearly all on metals, had a median error of 26% (0.53 eV; always guessing the measured median gives 15%), too strong in 21 of 26, with the right sign in 48 of 62 changes over 0.1 eV. Whether the flat cluster of six is the lower gave the observed wetting in 50 of 59 pairs, and wrongly said 'wets' in 9 and 'does not wet' in 0, while guessing that metals alone are wetted gets 50. No nitride, silica or passivated face was among these. The search can miss a form's lowest cluster, and the slab, its mesh or a sheet's cell can be too small. A search of twice the effort from another seed, on 25 random pairs whose surface mostly stays intact, ended over 0.1 eV lower for 8 of 129 structures and as much higher for 1 (by at most 1.2 eV, or 11% of that one's binding against free atoms). It found 6 forms that the first hadn't, and missed 3. With a denser mesh (and a metal one layer thicker) or a wider sheet, the binding per atom of 12 clusters of four against free atoms moved by at most 0.09 eV (2%). Heaped less flat moved by at most 0.11 eV (10% of its mean size), but for one case whose new search missed the lowest heap, by 2.0 eV."], "members": [{"member": "2 atoms", "r²SCAN+rVV10": 1.74, "PBEsol": 1.68, "rev-vdW-DF2": 1.44}, {"member": "3 atoms", "r²SCAN+rVV10": 1.73, "PBEsol": 1.68, "rev-vdW-DF2": 1.48}, {"member": "4 atoms", "note": "Its flat form's atoms differ in height by 0.9 Å, so that form isn't a level layer.", "r²SCAN+rVV10": 1.5, "PBEsol": 1.44, "rev-vdW-DF2": 1.25}, {"member": "5 atoms", "note": "Its flat form's atoms differ in height by 1.0 Å, so that form isn't a level layer.", "r²SCAN+rVV10": 1.43, "PBEsol": 1.4, "rev-vdW-DF2": 1.22}, {"member": "6 atoms", "note": "Its flat form's atoms differ in height by 1.2 Å, so that form isn't a level layer.", "r²SCAN+rVV10": 1.29, "PBEsol": 1.26, "rev-vdW-DF2": 1.08}], "agreement": {"margin": 0.04, "all methods": {"on_each_member's_sign": {"agree": 5, "disagree": 0}, "on_each_pair's_order": {"agree": 8, "disagree": 0, "too_close_to_tell": 2}}, "PBEsol against r²SCAN+rVV10": {"on_each_member's_sign": {"agree": 5, "disagree": 0}, "on_each_pair's_order": {"agree": 8, "disagree": 0, "too_close_to_tell": 2}, "mean_difference": -0.046, "mean_absolute_difference_as_percent_of_the_mean_size": 3.0, "mean_absolute_difference_in_changes_between_members_as_percent_of_their_mean_size": 7.5}, "rev-vdW-DF2 against r²SCAN+rVV10": {"on_each_member's_sign": {"agree": 5, "disagree": 0}, "on_each_pair's_order": {"agree": 8, "disagree": 0, "too_close_to_tell": 2}, "mean_difference": -0.244, "mean_absolute_difference_as_percent_of_the_mean_size": 15.9, "mean_absolute_difference_in_changes_between_members_as_percent_of_their_mean_size": 18.3}}}, {"quantity": "heaped less flat, for the whole cluster (positive if flat is lower), in eV", "methods_and_checks": ["Slab DFT in our DFT code, on the lowest flat and heaped clusters that a search with learned potentials and DFT found. Each semilocal method relaxed those, and any hybrid's or VASP's values are single points. A positive binding is a gain. One that breaks or much stretches a bond of the slab counts as reacted, and is used only where no other was found, or where most clusters react. A cluster is heaped if an atom sits on top of others, or stands over 1.2 Å above one and clearly further from the slab, so an upright one counts. Any other is called flat, and can be tilted, puckered or even three-dimensional. Either may be a saddle. This method missed our own marks against measurements. In r²SCAN+rVV10, dimers' binding on metals had a median error of 47% (0.09 eV; always guessing the measured median gives 34%), too strong in 6 of 14, with the right sign in 10 of 11 changes over 0.1 eV. Lone atoms' binding, nearly all on metals, had a median error of 26% (0.53 eV; always guessing the measured median gives 15%), too strong in 21 of 26, with the right sign in 48 of 62 changes over 0.1 eV. Whether the flat cluster of six is the lower gave the observed wetting in 50 of 59 pairs, and wrongly said 'wets' in 9 and 'does not wet' in 0, while guessing that metals alone are wetted gets 50. No nitride, silica or passivated face was among these. The search can miss a form's lowest cluster, and the slab, its mesh or a sheet's cell can be too small. A search of twice the effort from another seed, on 25 random pairs whose surface mostly stays intact, ended over 0.1 eV lower for 8 of 129 structures and as much higher for 1 (by at most 1.2 eV, or 11% of that one's binding against free atoms). It found 6 forms that the first hadn't, and missed 3. With a denser mesh (and a metal one layer thicker) or a wider sheet, the binding per atom of 12 clusters of four against free atoms moved by at most 0.09 eV (2%). Heaped less flat moved by at most 0.11 eV (10% of its mean size), but for one case whose new search missed the lowest heap, by 2.0 eV."], "members": [{"member": "4 atoms", "note": "Its flat form's atoms differ in height by 0.9 Å, so that form isn't a level layer.", "r²SCAN+rVV10": -0.1, "PBEsol": -0.22, "rev-vdW-DF2": -0.18, "HSE06+D3(BJ)": -0.07}, {"member": "5 atoms", "note": "Its flat form's atoms differ in height by 1.0 Å, so that form isn't a level layer.", "r²SCAN+rVV10": -0.32, "PBEsol": -0.31, "rev-vdW-DF2": -0.23}, {"member": "6 atoms", "note": "Its flat form's atoms differ in height by 1.2 Å, so that form isn't a level layer.", "r²SCAN+rVV10": -0.03, "PBEsol": 0.04, "rev-vdW-DF2": 0.1, "HSE06+D3(BJ)": 0.1}], "agreement": {"margin": 0.05, "all methods": {"on_each_member's_sign": {"agree": 2, "disagree": 0, "too_close_to_tell": 1}, "on_each_pair's_order": {"agree": 2, "disagree": 0, "too_close_to_tell": 1}}, "PBEsol against r²SCAN+rVV10": {"on_each_member's_sign": {"agree": 2, "disagree": 0, "too_close_to_tell": 1}, "on_each_pair's_order": {"agree": 3, "disagree": 0}, "mean_difference": -0.0133, "mean_absolute_difference_as_percent_of_the_mean_size": 44.4, "mean_absolute_difference_in_changes_between_members_as_percent_of_their_mean_size": 65.5}, "rev-vdW-DF2 against r²SCAN+rVV10": {"on_each_member's_sign": {"agree": 2, "disagree": 0, "too_close_to_tell": 1}, "on_each_pair's_order": {"agree": 2, "disagree": 0, "too_close_to_tell": 1}, "mean_difference": 0.0467, "mean_absolute_difference_as_percent_of_the_mean_size": 66.7, "mean_absolute_difference_in_changes_between_members_as_percent_of_their_mean_size": 72.4}, "HSE06+D3(BJ) against r²SCAN+rVV10": {"on_each_member's_sign": {"agree": 1, "disagree": 0, "too_close_to_tell": 1}, "on_each_pair's_order": {"agree": 1, "disagree": 0}, "mean_difference": 0.08, "mean_absolute_difference_as_percent_of_the_mean_size": 123.1, "mean_absolute_difference_in_changes_between_members_as_percent_of_their_mean_size": 142.9}}}]}